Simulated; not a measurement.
{"film": "amorphous Ga–Zn oxide (Ga:Zn = 2:1)", "defect": "an added N₂ molecule", "series": "N₂ molecules in amorphous Ga–Zn oxide (Ga:Zn = 2:1), from site to site", "method": "Plane-wave PAW DFT in our DFT code, at the one k-point (¼, ¼, ¼) and at the film's own fixed lattice. r²SCAN found the structures, with the middle of a smooth cutoff at 330 eV in the searches and then at 540 eV. HSE06, DD-PBE0 and HISS are single points at those structures, at 510 eV. DD-PBE0 has 1/ε∞ = 0.313 of exact exchange, by the film's calculated ε∞, and HISS is a double range-separated hybrid. An even number of electrons was relaxed without spin, and then tested for a lower magnetic state in r²SCAN, but not in the hybrids. \"HSE06, relaxed\" is no single point, but has each structure converged again in HSE06. At each charge DFT relaxed starting structures about the site. Where a first round of those gave a form of the wanted sort, with an even number of electrons, a learned potential proposed more. The lowest form of that sort was taken, which needn't be the lowest in the cell. Where hops were searched, it then settled, step by step, into any lower minimum that it reaches with its charge kept, either over less than 0.2 eV or, if that minimum is no hop away, by a way no higher than its lowest hop. The film wasn't annealed about it. Only whole, neutral N₂ was searched. The first starts lay within about 3.5 Å of the chosen O, and were followed wherever they relaxed to. No dispersion correction was added, which would lower a molecule's energy in the film. Its turning and rattling are treated as harmonic vibrations, which is crude in a wide void. A hop moves the defect by over 1.5 Å, or changes which anions are bonded to each other. It keeps its charge all the way, and in r²SCAN has a barrier back of at least 0.15 eV. Ways on which the charge leaves for a band weren't aimed at, and don't count. A hop may only cross the void that it's in, and leaving that can take several times as much, so the lowest doesn't show how mobile it is. It starts beside its cell's widest void, so the barriers to leaving that are probably higher than those between narrower places. A hop's barrier is r²SCAN's highest saddle over the start, with no zero-point energy or correction for images. Where it has several, those within 0.1 eV of that one were tested too, and some lower ones, as where its prefactor is large. Its rate adds the waiting time over any of them that lengthens the wait by a quarter or more in some method. An untested one may still be the slowest. A rate is along that one way, and counts no time in any minimum but the start. A hop's end may fall further. A single hop may be undone, so these aren't the activation energies of diffusion. Climbing-image nudged elastic bands (NEBs) ran towards the likeliest neighbouring minima. A saddle was sought at each hump, and any that converged was relaxed down both sides, until saddles, or NEBs with no hump, joined the two ends, or a few rounds had run. The lowest hops found are given, with each sort of end in turn. Rates are from harmonic transition-state theory with quantum modes and no thermal expansion, times Skodje and Truhlar's tunnelling factor for a parabolic barrier. A prefactor is one saddle's rate divided by exp(−barrier/kT), so it includes the zero-point energy, which the barrier leaves out. Every method's rate has r²SCAN's prefactor, in which any other mode within 15 cm⁻¹ of zero counts as 15. The modes are the whole cell's, at the lower cutoff. Structures and charges are r²SCAN's. A way that was still unjoined after a few rounds of NEBs was dropped, unless those put it under every joined hop, in which case more were run. In, Ga and Zn count as bonded to O, F or N within 2.65, 2.35 and 2.5 Å, and to Cl within 0.35 more. Two anions are bonded within 2.1 Å, or 2.3 with Cl. A metal's count of O leaves out an added O₂. Its bond to O is broken or made if it passes that length by 0.15 Å on both sides.", "film's_making": "The film is modelled by 8 cubic, periodic and stoichiometric cells of 168 atoms, with no surface and no hydrogen of their own. A learned potential cooled each from a melt, at 10 K/ps from 1,900 to 700 K, at no pressure. r²SCAN relaxed the cells to zero pressure, though a cube keeps a shear stress of about 1 GPa, and aged them: it put a vacancy (neutral, and +2) or a proton at each O, or a hydride beside each metal atom, relaxed, undid that and relaxed again, and kept any form that was over 0.04 eV lower with no O–O or metal–metal bond. A wider search can still find lower ones. A sputtered or ALD film isn't made so, and its structure may differ.", "known_errors": "At 14 sites of seven such defects in two compositions, r²SCAN's search was repeated with about twice the starts and paths. Two, of F and Cl in an O's place, found lower starts and hadn't ended. Of the others' 14 lowest barriers, eight stayed within 0.05 eV, and six fell, by 3 to 23%, so a lower hop is often missed. Converged again in cells four times as large, in r²SCAN at the lower cutoff, 13 barriers moved by 0.06 eV (root mean square; 4% of their mean), and one of them by about 20%. Another, which moves 26 atoms, didn't converge there. At the same structures, 94 r²SCAN barriers, none of them O₂'s, differed in VASP by 0.05 eV (root mean square; 4% of their mean), and the oxide ion's by 9%. Against the RPA at the same structures, 131 barriers of F, Cl, N₂ and the oxide ion differed by 8% in r²SCAN, 4% in HSE06, 5% in DD-PBE0 and 14% in HISS (root mean squares, over their mean of 1.3 eV). These defects' prefactors weren't tested, and nor was the harmonic approximation.", "lab_check": "We know of no measured barrier or rate that is surely this defect's, so these values are unchecked.", "cell": {"atoms": "Ga48 Zn24 O96", "side_Å": 12.69, "film's_density_g/cm³": 5.08}, "site": "cell 3, site 163, an O that was chosen beside its cell's widest void", "charges": [{"charge": "0", "start": {"it_is": "an N₂ molecule", "bonds": ["N–N at 1.092 Å"], "its_anions": [{"atom": "N", "its_metals_(and_how_many_O_each_has)": "none", "Bader_charge_e": 0.02}, {"atom": "N", "its_metals_(and_how_many_O_each_has)": "Zn at 2.20 Å (3 O)", "Bader_charge_e": -0.1}]}, "search": "12 relaxations at neighbouring places, 15 NEBs and 11 saddles, some of which may be the same", "hops": [{"hop": "N₂ moves to another place", "its_move_Å": 3.28, "saddles_on_the_way": 2, "film's_change": {"furthest_move": "N by 3.42 Å", "move_over_0.5_Å": "2 N, 4 Zn and 4 O", "bonds_broken": "4 Zn–O", "bonds_made": "2 Ga–O and 4 Zn–O"}, "saddle": {"its_unstable_mode_moves_most": "O", "bonds": ["N–N at 1.094 Å"], "its_anions": [{"atom": "N", "its_metals_(and_how_many_O_each_has)": "none", "Bader_charge_e": -0.09}, {"atom": "N", "its_metals_(and_how_many_O_each_has)": "none", "Bader_charge_e": 0.03}], "moving_O's_metals": "Ga at 1.75 Å (4 O), Ga at 1.78 Å (5 O)", "atoms_within_3.5_Å_of_the_moving_O_xyz": "O 0.00 0.00 0.00; Ga 0.12 1.14 -1.33; Ga 0.58 -1.63 0.41; N -1.20 0.56 2.01; N -1.96 -0.18 1.76; O 1.20 2.48 -0.66; O 1.34 0.25 -2.49; O 1.03 -1.35 2.33; O 0.66 -2.45 -1.42; Zn 1.60 2.15 1.19; O 2.52 -1.54 0.08; O -1.27 2.07 -2.00; Ga 2.68 -0.74 -1.58; O -0.56 -2.96 1.19; O 2.95 0.85 1.40", "imaginary_wavenumber_cm⁻¹": 87}, "end": {"it_is": "an N₂ molecule", "bonds": ["N–N at 1.094 Å"], "its_anions": [{"atom": "N", "its_metals_(and_how_many_O_each_has)": "none", "Bader_charge_e": -0.11}, {"atom": "N", "its_metals_(and_how_many_O_each_has)": "none", "Bader_charge_e": 0.04}]}, "end_over_the_start_eV": {"r²SCAN": 1.41, "HSE06": 1.52, "DD-PBE0": 1.53, "HISS": 1.64, "HSE06, relaxed": 1.52}, "barrier_eV": {"r²SCAN": 1.57, "HSE06": 1.67, "DD-PBE0": 1.69, "HISS": 1.79, "HSE06, relaxed": 1.68}, "barrier's_range_across_methods": {"eV": 0.21, "percent_of_their_mean": 13}, "zero-point_change_eV": 0.01, "rates": {"100 °C": {"prefactor_THz": 1.8, "log10_of_the_rate_per_second": {"r²SCAN": -9.0, "HSE06": -10.4, "DD-PBE0": -10.6, "HISS": -11.9, "HSE06, relaxed": -10.4}, "range_in_decades": 2.9}, "250 °C": {"prefactor_THz": 1.9, "log10_of_the_rate_per_second": {"r²SCAN": -2.9, "HSE06": -3.9, "DD-PBE0": -4.0, "HISS": -4.9, "HSE06, relaxed": -3.9}, "range_in_decades": 2.0}, "400 °C": {"prefactor_THz": 1.9, "log10_of_the_rate_per_second": {"r²SCAN": 0.5, "HSE06": -0.3, "DD-PBE0": -0.4, "HISS": -1.1, "HSE06, relaxed": -0.3}, "range_in_decades": 1.6}}}], "barriers_of_the_other_hops_that_were_found,_in_r²SCAN_at_the_lower_cutoff_eV": [2.73, 2.97, 3.64]}], "note_on_the_runs": "A run of rough relaxations has up to four, with the time of all and the steps of the longest.", "run_times": ["rough r²SCAN relaxations of a search, in our DFT code, 3 runs (170 atoms): 482 to 788 s each on 4 vCPUs (AMD EPYC, Intel Xeon).", "rough r²SCAN bands, with their saddles and descents, in our DFT code, 15 runs (170 atoms): 243 to 10,145 s each on 4 vCPUs (AMD EPYC, Intel Xeon).", "r²SCAN saddle search and single point, in our DFT code (170 atoms): 285 s on 8 vCPUs (AMD EPYC).", "single points in HSE06, DD-PBE0, HISS, with the search for lower states, in our DFT code, 2 runs (170 atoms): 43 to 50 s each on one H100.", "HSE06 saddle search and single point, in our DFT code (170 atoms): 39 s on one H100.", "r²SCAN relaxation and single point, in our DFT code (170 atoms): 588 s on 8 vCPUs (Intel Xeon).", "HSE06 relaxation and single point, in our DFT code (170 atoms): 40 s on one H100.", "the whole cell's rough r²SCAN force constants, by finite differences, in our DFT code, 3 runs (170 atoms): 199 to 242 s each on one H100.", "single points in r²SCAN, HSE06, DD-PBE0, HISS, with the search for lower states, in our DFT code, 2 runs (170 atoms): 45 to 63 s each on one H100."]}